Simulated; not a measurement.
{"series": "Pairs of Ti on a site of Si with a defect on a site of C in 4H-SiC, at the charge +2", "what_changes": "the partner", "about": "These values are gathered from the members' own records, and the series may have further members that aren't given here. A pair of members is compared in the methods that have both. The methods disagree on it if two put it in opposite orders, each by more than any stated margin, and it's otherwise too close to tell if one is within that margin. Signs are counted likewise. A percentage is null where the mean size is within the margin. Agreement between methods doesn't show that they're right.", "quantities": [{"quantity": "the relaxation volume with the Fermi level tied to the conduction band's edge, in Å³", "methods_and_checks": ["Plane-wave PAW DFT, from supercells' stresses, with each method on its own lattice. Against measurements, and as a share of their mean size, HSE06 missed the volumes of 12 dopants in Si, Ge, GaAs and diamond by 20% on average, the pressure shifts of 16 levels in Si, Ge, GaAs and InP by 19%, and the traceless dipoles of 6 defects in Si and diamond by 26%, with every clear sign right. Most of those levels' shifts are largely the band's own. No other host was checked, and so no oxide or nitride."], "members": [{"member": "Cl on a site of C", "HSE06": 15.9, "DD-r²SCAN": 16.2, "r²SCAN": 16.2}, {"member": "O on a site of C", "HSE06": 3.3, "DD-r²SCAN": 3.5, "r²SCAN": 3.6}, {"member": "S on a site of C", "HSE06": 13.9, "DD-r²SCAN": 14.3, "r²SCAN": 14.4}, {"member": "a vacancy of C", "HSE06": 2.2, "DD-r²SCAN": 2.6, "r²SCAN": 2.5}], "agreement": {"margin": 0.7, "all methods": {"on_each_member's_sign": {"agree": 4, "disagree": 0}, "on_each_pair's_order": {"agree": 6, "disagree": 0}}, "DD-r²SCAN against HSE06": {"on_each_member's_sign": {"agree": 4, "disagree": 0}, "on_each_pair's_order": {"agree": 6, "disagree": 0}, "mean_difference": 0.325, "mean_absolute_difference_as_percent_of_the_mean_size": 3.7, "mean_absolute_difference_in_changes_between_members_as_percent_of_their_mean_size": 1.4}, "r²SCAN against HSE06": {"on_each_member's_sign": {"agree": 4, "disagree": 0}, "on_each_pair's_order": {"agree": 6, "disagree": 0}, "mean_difference": 0.35, "mean_absolute_difference_as_percent_of_the_mean_size": 4.0, "mean_absolute_difference_in_changes_between_members_as_percent_of_their_mean_size": 1.2}}}]}